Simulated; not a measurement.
{"material": "I4/mcm TlInSe₂(100) on Amm2 La₄O₄Se₃(100)", "family": "junctions of semiconductors and insulators", "design": {"substrate": "La4O4Se3", "film": "TlInSe2", "fit": 1}, "method": "One abrupt interface between two stoichiometric slabs in vacuum, at 0 K, with the film strained to the substrate. Indices are on the axes of each space group's standard setting. Each crystal was relaxed beforehand in r²SCAN+rVV10 in VASP. The learned potential PET-MAD ranked its faces and endings, and with D3 chose the arrangement, and but for magnetic metals and some other magnets set the film's thinning and inner displacements and each slab's far face, which DFT holds as they are. r²SCAN+rVV10 in our DFT code (PAW, 480 eV, dipole correction) relaxed up to 6 Å on each side of the interface, and the same atoms of each slab alone, for up to three pairs of endings. The values are those of the pair with the highest work of separation less the cost of its two cuts, which is the potential's less what the bare slabs gain in DFT. Band edges are those of the unstrained bulk crystals in HSE06, plus any spin–orbit shift, lined up by the atoms' potentials in each slab's middle, and followed to the interface along any field there. The spin–orbit shifts of TlInSe₂ are HSE06's own, on that build. They're how far the whole zone's edges move, against the mean potential, when the coupling is turned on. The spin–orbit shifts of La₄O₄Se₃ are from r²SCAN in VASP.", "check_against_measurements": {"summary": "The valence offsets were compared with published measurements on 103 pairs, whatever face was measured, and the conduction offsets on 40, many of them derived from measured gaps. They were 0.91 and 0.93 eV off (root mean square). Half of the valence offsets were within 0.38 eV, but 19 missed by over 1 eV, and the worst by 3.9 eV. Sorted afterwards, those with a face that is said to be made neutral by a partly filled plane, or with a warning of a field, did no better than predicting no change, and those with a gap of over 6 eV were about 1.2 eV off. The work and the dipole are unchecked. About a fifth of the library was added after this comparison: most of its magnets, ordered alloys and semimetals, every crystal of over 24 atoms, and those with Pr, Nd or a noble gas.", "properties": {"valence offset": {"bar": "missed, with a mean error in a change of 0.92 eV, against a bar of 0.35 and 1.76 for predicting no change", "least_change_taken_as_resolved": "0.95 eV"}, "conduction offset": {"bar": "missed, with a mean error in a change of 0.70 eV, against a bar of 0.35 and 1.42 for predicting no change", "least_change_taken_as_resolved": "0.95 eV"}}}, "known_limit": "Our DFT code often warns that a k-mesh, which is shifted off Γ, lacks the crystal's symmetry. For 107 bulk crystals with that warning, the HSE06 gaps were within 0.1 eV of VASP's. Its effect on the slabs is untested.", "warnings": ["Nothing tests how far the two crystals would react in time, or whether this interface could be grown. Other faces, endings or oxygen contents can give very different values."], "caution": "Some of these results are doubtful; see the notes after them.", "substrate": {"formula": "La4O4Se3", "space_group": "Amm2", "lattice_lengths_A": [8.534, 4.092, 13.157], "face": "(100)", "cells_in_the_ending": 2, "outer_planes_before_relaxing": "LaOSe, La₂O₂ at 2.0 Å", "on_the_relaxed_bare_face": "each element's outermost atom lies at a depth of 0.0 Å for Se, 0.2 Å for O and 0.3 Å for La", "hse06_gap_eV": 2.23, "r2scan_rvv10_gap_without_spin_orbit_coupling_eV": 1.81, "spin_orbit_coupling_included": true, "bare_ionisation_energy_eV": 4.94, "bare_electron_affinity_eV": 2.71}, "film": {"formula": "TlInSe2", "space_group": "I4/mcm", "lattice_lengths_A": [8.07, 8.07, 6.866], "face": "(100)", "cells_in_the_ending": 1, "outer_planes_before_relaxing": "Se₂, Tl₂In₂ at 1.4 Å, Se₂ at 2.8 Å", "on_the_relaxed_bare_face": "each element's outermost atom lies at a depth of 0.0 Å for Se, 1.4 Å for In and 1.5 Å for Tl", "note": "The lattice lengths are the unstrained crystal's, and the bare levels the strained film's.", "hse06_gap_eV": 0.9, "r2scan_rvv10_gap_without_spin_orbit_coupling_eV": 0.93, "spin_orbit_coupling_included": true, "bare_ionisation_energy_eV": 5.7, "bare_electron_affinity_eV": 4.8}, "fit": "2 cells of TlInSe₂(100) on 4 of La₄O₄Se₃(100), with [010] along [010], in 107.7 Å² and 228 atoms; the film is strained by +1.4% and −4.2% in the plane and +1.5% along its normal", "values": {"valence_offset_eV": -0.05, "conduction_offset_eV": -1.38, "work_of_separation_J_per_m2": 0.29, "shortest_distance_across_A": 2.82, "interface_dipole_eV": 0.72, "alignment": "between types I and II, as the two valence edges are nearly level"}, "standard_errors": {}, "definitions": {"valence_offset_eV": "The film's valence edge less the substrate's.", "conduction_offset_eV": "The film's conduction edge less the substrate's.", "work_of_separation_J_per_m2": "The energy to part the interface into two relaxed slabs, with the film still strained.", "shortest_distance_across_A": "The shortest distance between an atom of the substrate and one of the film.", "interface_dipole_eV": "How far joining raises the film's levels against the substrate's, from where a common vacuum level puts them."}, "search": ["the learned potential PET-MAD, with D3's dispersion, relaxed 32 placings, and has a work of separation of 0.34 J/m² for this one", "La₄O₄Se₃(100) is made neutral by a partly filled outer plane, and ends, before relaxing and in 2 cells of its face, in LaOSe, La₂O₂ at 2.0 Å", "TlInSe₂ ends, before relaxing and in one cell of its face, in Se₂, Tl₂In₂ at 1.4 Å, Se₂ at 2.8 Å"], "other_endings": [], "bonding": "shortest distance across 2.82 Å (Tl–Se, the film's atom first); contacts within 1.17 times their covalent radii and 0.7 Å of both atoms' shortest: Tl–Se 0.9 per nm² at 2.82 Å, Se–La 1.9 per nm² at 3.13–3.36 Å", "structure": {"cell_A": [[8.184, 0.0, 0.0], [0.0, 13.157, 0.0], [0.0, 0.0, 64.0]], "symbols": "La Se O La La O O Se Se La O La O Se Se O O La La La O Se La O Se La La O O Se Se La O La O Se Se O O La La La O Se La O Se La La O O Se Se La O La O Se Se O O La La O La Se La Se O La La O O Se Se La O La O Se Se O O La La La O Se La O Se La La O O Se Se La O La O Se Se O O La La La O Se La O Se La La O O Se Se La O La O Se Se O O La La O La Se Se Se Tl Tl In In Se Se Se Se Tl Tl In In Se Se Se Se Tl Tl In In Se Se Se Se Tl Tl In In Se Se Se Se Tl Tl In In Se Se Se Se Tl Tl In In Se Se Se Se Tl Tl In In Se Se Se Se Tl Tl In In Se Se Se Se Tl Tl In In Se Se Se Se Tl Tl In In Se Se Se Se Tl Tl In In Se Se Se Se Tl Tl In In Se Se", "substrate_atoms": 132, "positions_from_the_learned_potential_A": [[2.04, 6.56, 6.8], [0.0, 4.23, 6.52], [8.18, 7.72, 6.75], [2.04, 2.47, 8.42], [8.18, 9.02, 8.68], [4.09, 1.4, 8.61], [2.05, 7.85, 8.73], [4.09, 4.76, 9.32], [2.05, 11.38, 9.43], [8.18, 0.33, 10.64], [2.05, 1.6, 10.71], [2.05, 6.71, 10.82], [4.09, 8.06, 10.79], [4.09, 4.71, 11.95], [2.05, 11.29, 11.95], [4.09, 1.18, 12.9], [2.05, 7.76, 12.9], [2.05, 2.44, 12.96], [0.0, 9.02, 12.96], [2.05, 6.58, 14.98], [2.05, 1.14, 14.98], [-0.0, 4.08, 14.98], [-0.0, 13.16, 14.98], [-0.0, 7.72, 14.98], [2.05, 10.66, 14.98], [2.05, 2.44, 17.0], [0.0, 9.02, 17.0], [4.09, 1.18, 17.06], [2.05, 7.76, 17.06], [4.09, 4.71, 18.0], [2.05, 11.29, 18.0], [-0.0, 0.24, 19.24], [2.05, 1.53, 19.24], [2.05, 6.82, 19.24], [4.09, 8.11, 19.24], [4.09, 4.71, 20.49], [2.05, 11.29, 20.49], [4.09, 1.18, 21.43], [2.05, 7.76, 21.43], [2.05, 2.44, 21.49], [0.0, 9.02, 21.49], [2.05, 6.58, 23.51], [2.05, 1.14, 23.51], [-0.0, 4.08, 23.51], [-0.0, 13.16, 23.51], [-0.0, 7.72, 23.51], [2.05, 10.66, 23.51], [2.05, 2.44, 25.53], [0.0, 9.02, 25.53], [4.09, 1.18, 25.59], [2.05, 7.76, 25.59], [4.09, 4.63, 26.62], [2.04, 11.24, 26.58], [8.16, 0.15, 27.7], [2.04, 1.46, 27.69], [2.04, 6.88, 27.83], [4.09, 8.15, 27.76], [4.09, 4.81, 29.11], [2.04, 11.3, 29.1], [4.11, 1.27, 29.74], [2.07, 7.93, 29.86], [2.06, 2.41, 29.83], [0.01, 8.94, 30.12], [2.1, 1.09, 31.69], [8.18, 0.01, 31.76], [2.04, 10.74, 32.09], [6.13, 6.56, 6.8], [4.1, 4.23, 6.52], [4.09, 7.72, 6.75], [6.14, 2.47, 8.42], [4.09, 9.02, 8.68], [0.0, 1.4, 8.61], [6.14, 7.85, 8.73], [8.18, 4.76, 9.32], [6.14, 11.38, 9.43], [4.09, 0.33, 10.64], [6.14, 1.6, 10.71], [6.14, 6.71, 10.82], [8.18, 8.06, 10.79], [8.18, 4.71, 11.95], [6.14, 11.29, 11.95], [8.18, 1.18, 12.9], [6.14, 7.76, 12.9], [6.14, 2.44, 12.96], [4.09, 9.02, 12.96], [6.14, 6.58, 14.98], [6.14, 1.14, 14.98], [4.09, 4.08, 14.98], [4.09, 13.16, 14.98], [4.09, 7.72, 14.98], [6.14, 10.66, 14.98], [6.14, 2.44, 17.0], [4.09, 9.02, 17.0], [8.18, 1.18, 17.06], [6.14, 7.76, 17.06], [8.18, 4.71, 18.0], [6.14, 11.29, 18.0], [4.09, 0.24, 19.24], [6.14, 1.53, 19.24], [6.14, 6.82, 19.24], [8.18, 8.11, 19.24], [8.18, 4.71, 20.49], [6.14, 11.29, 20.49], [8.18, 1.18, 21.43], [6.14, 7.76, 21.43], [6.14, 2.44, 21.49], [4.09, 9.02, 21.49], [6.14, 6.58, 23.51], [6.14, 1.14, 23.51], [4.09, 4.08, 23.51], [4.09, 13.16, 23.51], [4.09, 7.72, 23.51], [6.14, 10.66, 23.51], [6.14, 2.44, 25.53], [4.09, 9.02, 25.53], [8.18, 1.18, 25.59], [6.14, 7.76, 25.59], [0.0, 4.64, 26.6], [6.14, 11.34, 26.44], [4.12, 0.14, 27.68], [6.15, 1.5, 27.71], [6.15, 6.88, 27.83], [0.01, 8.14, 27.78], [0.01, 4.8, 29.08], [6.17, 11.29, 29.17], [8.18, 1.29, 29.79], [6.13, 7.92, 29.85], [6.13, 2.45, 29.88], [4.1, 9.01, 30.01], [6.1, 1.07, 31.7], [4.11, 13.09, 31.69], [6.18, 10.77, 31.7], [1.13, 4.8, 57.48], [4.1, 1.52, 57.48], [6.73, 3.18, 55.98], [6.68, 6.47, 55.97], [2.62, 3.16, 56.15], [2.61, 6.45, 56.16], [4.05, 4.81, 54.68], [1.18, 8.09, 54.68], [5.29, 8.09, 53.44], [8.14, 4.82, 53.44], [2.62, 6.46, 52.01], [2.62, 3.16, 52.01], [6.71, 6.45, 51.99], [6.72, 3.16, 52.03], [8.13, 1.53, 50.57], [5.3, 4.79, 50.58], [1.21, 4.79, 49.35], [4.04, 1.53, 49.35], [6.71, 3.17, 47.91], [6.72, 6.45, 47.92], [2.62, 3.16, 47.9], [2.62, 6.45, 47.93], [4.04, 4.82, 46.48], [1.21, 1.5, 46.48], [5.3, 8.08, 45.26], [8.13, 4.82, 45.25], [2.62, 6.46, 43.82], [2.62, 3.16, 43.82], [6.71, 6.45, 43.8], [6.72, 3.16, 43.84], [8.13, 1.53, 42.38], [5.3, 4.79, 42.38], [1.21, 4.79, 41.16], [4.04, 1.53, 41.16], [6.71, 3.17, 39.72], [6.72, 6.45, 39.73], [2.62, 3.16, 39.71], [2.62, 6.45, 39.74], [4.01, 4.82, 38.24], [1.18, 1.51, 38.29], [5.26, 8.02, 36.82], [8.04, 4.85, 36.83], [2.5, 6.65, 35.84], [2.59, 3.26, 35.71], [6.57, 6.39, 35.26], [6.6, 3.15, 35.45], [0.12, 1.44, 34.48], [5.25, 4.62, 33.85], [1.13, 11.38, 57.48], [4.1, 8.09, 57.48], [6.73, 9.76, 55.98], [6.68, 13.05, 55.97], [2.62, 9.74, 56.15], [2.61, 13.03, 56.16], [4.05, 11.38, 54.68], [1.18, 1.52, 54.68], [5.29, 1.51, 53.44], [8.14, 11.4, 53.44], [2.62, 13.03, 52.01], [2.62, 9.74, 52.01], [6.71, 13.03, 51.99], [6.72, 9.74, 52.03], [8.13, 8.11, 50.57], [5.3, 11.37, 50.58], [1.21, 11.37, 49.35], [4.04, 8.11, 49.35], [6.71, 9.74, 47.91], [6.72, 13.03, 47.92], [2.62, 9.74, 47.9], [2.62, 13.03, 47.93], [4.04, 11.4, 46.48], [1.21, 8.08, 46.48], [5.3, 1.5, 45.26], [8.13, 11.4, 45.25], [2.62, 13.03, 43.82], [2.62, 9.74, 43.82], [6.71, 13.03, 43.8], [6.72, 9.74, 43.84], [8.13, 8.11, 42.38], [5.3, 11.37, 42.38], [1.21, 11.37, 41.16], [4.04, 8.11, 41.16], [6.71, 9.74, 39.72], [6.72, 13.03, 39.73], [2.62, 9.74, 39.71], [2.62, 13.03, 39.74], [4.06, 11.4, 38.31], [1.2, 8.07, 38.28], [5.27, 1.63, 37.12], [0.02, 11.16, 36.99], [2.66, 12.95, 35.99], [2.37, 9.76, 34.83], [6.8, 13.05, 35.96], [6.66, 9.7, 35.42], [7.94, 8.08, 33.84], [5.14, 11.64, 34.56]], "relaxed_positions_A": [[2.04, 6.56, 6.8], [0.0, 4.23, 6.52], [8.18, 7.72, 6.75], [2.04, 2.47, 8.42], [8.18, 9.02, 8.68], [4.09, 1.4, 8.61], [2.05, 7.85, 8.73], [4.09, 4.76, 9.32], [2.05, 11.38, 9.43], [8.18, 0.33, 10.64], [2.05, 1.6, 10.71], [2.05, 6.71, 10.82], [4.09, 8.06, 10.79], [4.09, 4.71, 11.95], [2.05, 11.29, 11.95], [4.09, 1.18, 12.9], [2.05, 7.76, 12.9], [2.05, 2.44, 12.96], [0.0, 9.02, 12.96], [2.05, 6.58, 14.98], [2.05, 1.14, 14.98], [0.0, 4.08, 14.98], [0.0, 13.16, 14.98], [0.0, 7.72, 14.98], [2.05, 10.66, 14.98], [2.05, 2.44, 17.0], [0.0, 9.02, 17.0], [4.09, 1.18, 17.06], [2.05, 7.76, 17.06], [4.09, 4.71, 18.0], [2.05, 11.29, 18.0], [0.0, 0.24, 19.24], [2.05, 1.53, 19.24], [2.05, 6.82, 19.24], [4.09, 8.11, 19.24], [4.09, 4.71, 20.49], [2.05, 11.29, 20.49], [4.09, 1.18, 21.43], [2.05, 7.76, 21.43], [2.05, 2.44, 21.49], [0.0, 9.02, 21.49], [2.05, 6.58, 23.51], [2.05, 1.14, 23.51], [0.0, 4.08, 23.51], [0.0, 13.16, 23.51], [0.0, 7.72, 23.51], [2.05, 10.66, 23.51], [2.05, 2.44, 25.53], [0.0, 9.02, 25.53], [4.09, 1.18, 25.59], [2.05, 7.76, 25.59], [4.09, 4.62, 26.71], [2.05, 11.24, 26.6], [8.17, 0.16, 27.7], [2.05, 1.47, 27.71], [2.05, 6.89, 27.86], [4.1, 8.16, 27.78], [4.1, 4.82, 29.18], [2.05, 11.32, 29.12], [4.11, 1.26, 29.77], [2.07, 7.95, 29.89], [2.07, 2.4, 29.85], [-0.0, 8.95, 30.11], [2.11, 1.08, 31.75], [8.19, 0.02, 31.79], [2.04, 10.72, 32.15], [6.13, 6.56, 6.8], [4.1, 4.23, 6.52], [4.09, 7.72, 6.75], [6.14, 2.47, 8.42], [4.09, 9.02, 8.68], [0.0, 1.4, 8.61], [6.14, 7.85, 8.73], [8.18, 4.76, 9.32], [6.14, 11.38, 9.43], [4.09, 0.33, 10.64], [6.14, 1.6, 10.71], [6.14, 6.71, 10.82], [8.18, 8.06, 10.79], [8.18, 4.71, 11.95], [6.14, 11.29, 11.95], [8.18, 1.18, 12.9], [6.14, 7.76, 12.9], [6.14, 2.44, 12.96], [4.09, 9.02, 12.96], [6.14, 6.58, 14.98], [6.14, 1.14, 14.98], [4.09, 4.08, 14.98], [4.09, 13.16, 14.98], [4.09, 7.72, 14.98], [6.14, 10.66, 14.98], [6.14, 2.44, 17.0], [4.09, 9.02, 17.0], [8.18, 1.18, 17.06], [6.14, 7.76, 17.06], [8.18, 4.71, 18.0], [6.14, 11.29, 18.0], [4.09, 0.24, 19.24], [6.14, 1.53, 19.24], [6.14, 6.82, 19.24], [8.18, 8.11, 19.24], [8.18, 4.71, 20.49], [6.14, 11.29, 20.49], [8.18, 1.18, 21.43], [6.14, 7.76, 21.43], [6.14, 2.44, 21.49], [4.09, 9.02, 21.49], [6.14, 6.58, 23.51], [6.14, 1.14, 23.51], [4.09, 4.08, 23.51], [4.09, 13.16, 23.51], [4.09, 7.72, 23.51], [6.14, 10.66, 23.51], [6.14, 2.44, 25.53], [4.09, 9.02, 25.53], [8.18, 1.18, 25.59], [6.14, 7.76, 25.59], [0.01, 4.62, 26.7], [6.14, 11.34, 26.46], [4.12, 0.15, 27.68], [6.15, 1.5, 27.72], [6.15, 6.87, 27.84], [0.01, 8.14, 27.79], [0.02, 4.82, 29.17], [6.17, 11.28, 29.11], [8.19, 1.28, 29.82], [6.13, 7.92, 29.87], [6.14, 2.43, 29.87], [4.12, 9.0, 30.04], [6.11, 1.09, 31.73], [4.14, 13.07, 31.71], [6.22, 10.75, 31.74], [1.1, 4.83, 57.52], [4.06, 1.55, 57.52], [6.69, 3.21, 56.02], [6.65, 6.5, 56.01], [2.58, 3.19, 56.19], [2.57, 6.48, 56.2], [4.01, 4.84, 54.72], [1.15, 8.13, 54.72], [5.26, 8.12, 53.48], [8.1, 4.85, 53.48], [2.58, 6.49, 52.05], [2.59, 3.2, 52.05], [6.68, 6.48, 52.03], [6.68, 3.19, 52.07], [8.1, 1.56, 50.61], [5.26, 4.82, 50.61], [1.17, 4.82, 49.39], [4.01, 1.57, 49.39], [6.68, 3.2, 47.95], [6.68, 6.49, 47.96], [2.59, 3.19, 47.94], [2.59, 6.48, 47.97], [4.0, 4.85, 46.52], [1.17, 1.53, 46.52], [5.26, 8.11, 45.3], [8.1, 4.85, 45.29], [2.58, 6.49, 43.86], [2.59, 3.2, 43.86], [6.68, 6.48, 43.84], [6.68, 3.19, 43.88], [8.1, 1.56, 42.42], [5.26, 4.82, 42.42], [1.17, 4.82, 41.2], [4.01, 1.57, 41.2], [6.68, 3.2, 39.76], [6.68, 6.49, 39.76], [2.59, 3.19, 39.75], [2.59, 6.48, 39.78], [3.99, 4.85, 38.3], [1.14, 1.54, 38.35], [5.27, 8.1, 36.96], [8.06, 4.86, 36.97], [2.6, 6.71, 35.89], [2.54, 3.26, 35.77], [6.62, 6.45, 35.45], [6.56, 3.21, 35.59], [0.04, 1.5, 34.54], [5.19, 4.76, 34.08], [1.1, 11.41, 57.52], [4.06, 8.13, 57.52], [6.69, 9.79, 56.02], [6.65, 13.08, 56.01], [2.58, 9.77, 56.19], [2.57, 13.06, 56.2], [4.01, 11.42, 54.72], [1.15, 1.55, 54.72], [5.26, 1.54, 53.48], [8.1, 11.43, 53.48], [2.58, 13.06, 52.05], [2.59, 9.77, 52.05], [6.68, 13.06, 52.03], [6.68, 9.77, 52.07], [8.1, 8.14, 50.61], [5.26, 11.4, 50.61], [1.17, 11.4, 49.39], [4.01, 8.14, 49.39], [6.68, 9.78, 47.95], [6.68, 13.06, 47.96], [2.59, 9.77, 47.94], [2.59, 13.06, 47.97], [4.0, 11.43, 46.52], [1.17, 8.11, 46.52], [5.26, 1.53, 45.3], [8.1, 11.43, 45.29], [2.58, 13.06, 43.86], [2.59, 9.77, 43.86], [6.68, 13.06, 43.84], [6.68, 9.77, 43.88], [8.1, 8.14, 42.42], [5.26, 11.4, 42.42], [1.17, 11.4, 41.2], [4.01, 8.14, 41.2], [6.68, 9.78, 39.76], [6.68, 13.06, 39.76], [2.59, 9.77, 39.75], [2.59, 13.06, 39.78], [4.02, 11.43, 38.36], [1.16, 8.1, 38.34], [5.23, 1.65, 37.23], [-0.02, 11.22, 37.02], [2.57, 12.96, 36.0], [2.32, 9.74, 34.78], [6.73, 13.09, 35.98], [6.6, 9.77, 35.44], [7.89, 8.11, 33.92], [5.04, 11.69, 34.64]], "largest_force_eV_per_A": 0.054}, "notes_on_the_results": {"warnings": ["La₄O₄Se₃'s bare levels, and so the dipole, are those of its partly filled plane, and may be far from a real surface's. So may the line-up, where the crystals hardly bond.", "The comparison with measurements had no search of the whole zone, and took every spin–orbit shift from r²SCAN, so it doesn't test how the edges of TlInSe₂ are found here."]}, "run_times": ["structure search with the learned potential PET-MAD and D3 (228 atoms): 311 s on 16 vCPUs (AMD EPYC).", "r²SCAN+rVV10 potentials and edges of a bulk crystal in our DFT code, 2 runs (8 to 11 atoms): 6 to 9 s each on 16 vCPUs (AMD EPYC).", "HSE06 band edges of a bulk crystal in our DFT code, 2 runs (8 to 11 atoms): 18 to 34 s each on 16 vCPUs (AMD EPYC, Intel Xeon).", "r²SCAN+rVV10 relaxation of a slab in our DFT code, 3 runs (96 to 228 atoms): 150 to 1,786 s each on 16 vCPUs (AMD EPYC, Intel Xeon).", "r²SCAN+rVV10 single point of a slab in our DFT code (228 atoms): 504 s on 60 vCPUs (AMD EPYC).", "r²SCAN+rVV10 single point of a slab in our DFT code, 2 runs (96 to 132 atoms): 114 to 239 s each on 16 vCPUs (AMD EPYC).", "HSE06 band edges of La₄O₄Se₃, at listed points and over the zone, in our DFT code (11 atoms): 22 s on 16 vCPUs (AMD EPYC).", "HSE06 band edges of TlInSe₂, at listed points and over the zone, in our DFT code (8 atoms): 14 s on 16 vCPUs (AMD EPYC).", "HSE06 band edges of TlInSe₂ over the zone, without and with spin–orbit coupling, each started from r²SCAN, in our DFT code (8 atoms): 82 s on 16 vCPUs (Intel Xeon)."]}